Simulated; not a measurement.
{"series": "Ordered monolayers: R–PO(OH)₂ → RPO₃H* + ½ H₂; bare Ru(0001); 3.97 molecules per nm²", "what_changes": "the tail", "about": "These values are gathered from the members' own records, and the series may have further members that aren't given here. A pair of members is compared in the methods that have both. The methods disagree on it if two put it in opposite orders, each by more than any stated margin, and it's otherwise too close to tell if one is within that margin. Signs are counted likewise. A percentage is null where the mean size is within the margin. Agreement between methods doesn't show that they're right.", "quantities": [{"quantity": "the energy of the equation, per molecule, in eV", "methods_and_checks": ["Plane-wave PAW DFT in VASP 6.6.1, at 0 K with no vibrations. rev-vdW-DF2 relaxed the structures, and r²SCAN+rVV10, optB88-vdW and BEEF-vdW are single points on those. These calculations missed our marks against measured monolayers, as their changes of work function are off by 69 to 87%, mostly too negative, and their energies are unchecked. A second, harder search of 55 random layers found a packing over 0.1 eV lower for 3 of them, by up to 0.3 eV (16%). It moved their changes of work function, which depend strongly on the packing, by about 0.14 eV (12%) on average, and by up to 1.6 eV."], "members": [{"member": "R = ethyl", "rev-vdW-DF2": -2.15, "r²SCAN+rVV10": -2.46, "optB88-vdW": -2.29, "BEEF-vdW": -1.57}, {"member": "R = butyl", "rev-vdW-DF2": -2.3, "r²SCAN+rVV10": -2.61, "optB88-vdW": -2.5, "BEEF-vdW": -1.71}, {"member": "R = pentafluorophenyl", "rev-vdW-DF2": -2.56, "r²SCAN+rVV10": -2.93, "optB88-vdW": -2.84, "BEEF-vdW": -1.99}, {"member": "R = phenyl", "rev-vdW-DF2": -2.44, "r²SCAN+rVV10": -2.76, "optB88-vdW": -2.63, "BEEF-vdW": -1.78}, {"member": "R = benzyl", "rev-vdW-DF2": -2.46, "r²SCAN+rVV10": -2.82, "optB88-vdW": -2.7, "BEEF-vdW": -1.66}, {"member": "R = octyl", "rev-vdW-DF2": -2.63, "r²SCAN+rVV10": -2.93, "optB88-vdW": -2.96, "BEEF-vdW": -1.97}, {"member": "R = 11-aminoundecyl", "rev-vdW-DF2": -2.99, "r²SCAN+rVV10": -3.3, "optB88-vdW": -3.46, "BEEF-vdW": -2.27}, {"member": "R = undecyl", "rev-vdW-DF2": -2.88, "r²SCAN+rVV10": -3.18, "optB88-vdW": -3.32, "BEEF-vdW": -2.2}, {"member": "R = 12,12,12-trifluorododecyl", "rev-vdW-DF2": -3.02, "r²SCAN+rVV10": -3.36, "optB88-vdW": -3.53, "BEEF-vdW": -2.35}, {"member": "R = biphenyl-4-yl", "rev-vdW-DF2": -2.69, "r²SCAN+rVV10": -3.0, "optB88-vdW": -3.01, "BEEF-vdW": -2.02}, {"member": "R = dodecyl", "rev-vdW-DF2": -2.97, "r²SCAN+rVV10": -3.27, "optB88-vdW": -3.45, "BEEF-vdW": -2.29}, {"member": "R = octadecyl", "rev-vdW-DF2": -3.51, "r²SCAN+rVV10": -3.83, "optB88-vdW": -4.2, "BEEF-vdW": -2.65}], "agreement": {"margin": 0.1, "all methods": {"on_each_member's_sign": {"agree": 12, "disagree": 0}, "on_each_pair's_order": {"agree": 53, "disagree": 0, "too_close_to_tell": 13}}, "r²SCAN+rVV10 against rev-vdW-DF2": {"on_each_member's_sign": {"agree": 12, "disagree": 0}, "on_each_pair's_order": {"agree": 57, "disagree": 0, "too_close_to_tell": 9}, "mean_difference": -0.321, "mean_absolute_difference_as_percent_of_the_mean_size": 11.8, "mean_absolute_difference_in_changes_between_members_as_percent_of_their_mean_size": 5.8}, "optB88-vdW against rev-vdW-DF2": {"on_each_member's_sign": {"agree": 12, "disagree": 0}, "on_each_pair's_order": {"agree": 58, "disagree": 0, "too_close_to_tell": 8}, "mean_difference": -0.357, "mean_absolute_difference_as_percent_of_the_mean_size": 13.2, "mean_absolute_difference_in_changes_between_members_as_percent_of_their_mean_size": 43.4}, "BEEF-vdW against rev-vdW-DF2": {"on_each_member's_sign": {"agree": 12, "disagree": 0}, "on_each_pair's_order": {"agree": 53, "disagree": 0, "too_close_to_tell": 13}, "mean_difference": 0.678, "mean_absolute_difference_as_percent_of_the_mean_size": 25.0, "mean_absolute_difference_in_changes_between_members_as_percent_of_their_mean_size": 21.6}}}, {"quantity": "the change of work function, in eV", "methods_and_checks": ["Plane-wave PAW DFT in VASP 6.6.1, at 0 K with no vibrations. rev-vdW-DF2 relaxed the structures, and r²SCAN+rVV10, optB88-vdW and BEEF-vdW are single points on those. These calculations missed our marks against measured monolayers, as their changes of work function are off by 69 to 87%, mostly too negative, and their energies are unchecked. A second, harder search of 55 random layers found a packing over 0.1 eV lower for 3 of them, by up to 0.3 eV (16%). It moved their changes of work function, which depend strongly on the packing, by about 0.14 eV (12%) on average, and by up to 1.6 eV."], "members": [{"member": "R = ethyl", "rev-vdW-DF2": -2.58, "r²SCAN+rVV10": -2.56, "optB88-vdW": -2.52, "BEEF-vdW": -2.35}, {"member": "R = butyl", "rev-vdW-DF2": -2.55, "r²SCAN+rVV10": -2.53, "optB88-vdW": -2.49, "BEEF-vdW": -2.32}, {"member": "R = pentafluorophenyl", "rev-vdW-DF2": -0.76, "r²SCAN+rVV10": -0.77, "optB88-vdW": -0.69, "BEEF-vdW": -0.51}, {"member": "R = phenyl", "rev-vdW-DF2": -2.68, "r²SCAN+rVV10": -2.66, "optB88-vdW": -2.62, "BEEF-vdW": -2.46}, {"member": "R = benzyl", "rev-vdW-DF2": -2.34, "r²SCAN+rVV10": -2.32, "optB88-vdW": -2.29, "BEEF-vdW": -2.13}, {"member": "R = octyl", "rev-vdW-DF2": -2.53, "r²SCAN+rVV10": -2.51, "optB88-vdW": -2.48, "BEEF-vdW": -2.32}, {"member": "R = 11-aminoundecyl", "rev-vdW-DF2": -3.49, "r²SCAN+rVV10": -3.48, "optB88-vdW": -3.43, "BEEF-vdW": -3.24}, {"member": "R = undecyl", "rev-vdW-DF2": -2.51, "r²SCAN+rVV10": -2.49, "optB88-vdW": -2.46, "BEEF-vdW": -2.3}, {"member": "R = 12,12,12-trifluorododecyl", "rev-vdW-DF2": -1.51, "r²SCAN+rVV10": -1.48, "optB88-vdW": -1.46, "BEEF-vdW": -1.29}, {"member": "R = biphenyl-4-yl", "rev-vdW-DF2": -2.44, "r²SCAN+rVV10": -2.44, "optB88-vdW": -2.41, "BEEF-vdW": -2.24}, {"member": "R = dodecyl", "rev-vdW-DF2": -2.59, "r²SCAN+rVV10": -2.57, "optB88-vdW": -2.54, "BEEF-vdW": -2.38}, {"member": "R = octadecyl", "rev-vdW-DF2": -2.56, "r²SCAN+rVV10": -2.54, "optB88-vdW": -2.52, "BEEF-vdW": -2.35}], "agreement": {"margin": 0.3, "all methods": {"on_each_member's_sign": {"agree": 12, "disagree": 0}, "on_each_pair's_order": {"agree": 31, "disagree": 0, "too_close_to_tell": 35}}, "r²SCAN+rVV10 against rev-vdW-DF2": {"on_each_member's_sign": {"agree": 12, "disagree": 0}, "on_each_pair's_order": {"agree": 31, "disagree": 0, "too_close_to_tell": 35}, "mean_difference": 0.0158, "mean_absolute_difference_as_percent_of_the_mean_size": 0.7, "mean_absolute_difference_in_changes_between_members_as_percent_of_their_mean_size": 1.6}, "optB88-vdW against rev-vdW-DF2": {"on_each_member's_sign": {"agree": 12, "disagree": 0}, "on_each_pair's_order": {"agree": 31, "disagree": 0, "too_close_to_tell": 35}, "mean_difference": 0.0525, "mean_absolute_difference_as_percent_of_the_mean_size": 2.2, "mean_absolute_difference_in_changes_between_members_as_percent_of_their_mean_size": 1.8}, "BEEF-vdW against rev-vdW-DF2": {"on_each_member's_sign": {"agree": 12, "disagree": 0}, "on_each_pair's_order": {"agree": 31, "disagree": 0, "too_close_to_tell": 35}, "mean_difference": 0.221, "mean_absolute_difference_as_percent_of_the_mean_size": 9.3, "mean_absolute_difference_in_changes_between_members_as_percent_of_their_mean_size": 2.8}}}]}